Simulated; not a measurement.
{"material": "Fd-3m YPt₂(110) on R-3c LaAlO₃(10-14)", "family": "metals on semiconductors and insulators", "design": {"substrate": "LaAlO3", "film": "YPt2", "fit": 1}, "method": "One abrupt interface between two stoichiometric slabs in vacuum, at 0 K, with the film strained to the substrate. Indices are on the axes of each space group's standard setting. Each crystal was relaxed beforehand in r²SCAN+rVV10 in VASP. The learned potential PET-MAD ranked its faces and endings, and with D3 chose the arrangement, and but for magnetic metals and some other magnets set the film's thinning and inner displacements and each slab's far face, which DFT holds as they are. r²SCAN+rVV10 in our DFT code (PAW, 480 eV, dipole correction) relaxed up to 6 Å on each side of the interface, and the same atoms of each slab alone, for up to three pairs of endings. The values are those of the pair with the highest work of separation less the cost of its two cuts, which is the potential's less what the bare slabs gain in DFT. Band edges are those of the unstrained bulk crystals in HSE06, plus any spin–orbit shift from r²SCAN in VASP, lined up by the atoms' potentials in each slab's middle, and followed to the interface along any field there.", "check_against_measurements": {"summary": "The barriers were compared with published measurements on 249 pairs, whatever face was measured and with a pair's two barriers related by its measured gap, and were 0.45 eV off for electrons and 0.53 for holes (root mean square), with the largest misses on wide gaps. Their differences between two substrates under one metal beat predicting none, though for electrons only narrowly without the gaps of over 5 eV, but those between two metals on one substrate didn't: they were 0.44 eV off against 0.38, though 70% of those measured at 0.2 eV or more had the right sign. The works were compared with those of 62 pairs, mostly from liquid drops on ceramics or glass and then raised by 28% (the median by which the solid metals' calculated surface energies exceed their liquids' measured surface tensions), and were 0.76 J/m² too high on average, most of all on nitrides, SiC and diamond, and their differences were worse than predicting none (1.04 against 0.54 J/m²). The dipole is unchecked. Where two metals' barriers were calculated to differ by 0.65 eV or more, the measured difference was typically a third of that, so a ranking of metals is the calculation's, and may not hold in real contacts. The 25 electron barriers that were calculated at 0.6 eV or less, with 1.5 eV or more for holes, were 0.5 eV too low on average. About a fifth of the library was added after this comparison: most of its magnets, ordered alloys and semimetals, every crystal of over 24 atoms, and those with Pr, Nd or a noble gas. Eleven electron barriers with those metals, seven of them Cr's, were then 0.77 eV off, or 0.43 without Cr on BN, which was 2.2 eV too low. Three more were stopped unfinished.", "properties": {"electron barrier": {"bar": "missed, with an error in a change of substrate of 0.63 eV, against a bar of 0.40 and 1.31 for predicting no change", "least_change_taken_as_resolved": "0.65 eV"}, "hole barrier": {"bar": "missed, with an error in a change of substrate of 0.80 eV, against a bar of 0.40 and 1.71 for predicting no change", "least_change_taken_as_resolved": "0.8 eV"}}, "failed": {"a barrier's change between two metals on one substrate": "an error of 0.44 eV, against a bar of 0.40 and 0.38 for predicting no change", "work of separation": "an error in a change of 1.04 J/m², against a bar of 0.45 and 0.54 for predicting no change"}}, "known_limit": "Against measurements of liquid metals on crystals with a gap, this method's works of separation did worse than predicting no change. They are those of ideal, clean faces, and can be many times the measured ones, above all on diamond, SiC and nitrides.", "warnings": ["Nothing tests how far the two crystals would react in time, or whether this interface could be grown. Other faces, endings or oxygen contents can give very different values."], "caution": "Some of these results are doubtful; see the notes after them.", "substrate": {"formula": "LaAlO3", "space_group": "R-3c", "lattice_lengths_A": [5.35, 5.35, 13.066], "face": "(10-14)", "cells_in_the_ending": 1, "outer_planes_before_relaxing": "O₂, La₂Al₂O₂ at 1.3 Å, O₄ at 2.6 Å (the cut goes through a plane of O₄, and leaves it partly filled, with O₂)", "on_the_relaxed_bare_face": "each element's outermost atom lies at a depth of 0.0 Å for O, 0.9 Å for La and 1.1 Å for Al", "hse06_gap_eV": 5.24, "r2scan_rvv10_gap_without_spin_orbit_coupling_eV": 4.34, "spin_orbit_coupling_included": true, "bare_ionisation_energy_eV": 7.54, "bare_electron_affinity_eV": 2.3}, "film": {"formula": "YPt2", "space_group": "Fd-3m", "lattice_lengths_A": [7.633, 7.633, 7.633], "face": "(110)", "cells_in_the_ending": 1, "outer_planes_before_relaxing": "Pt₂, Y₂Pt₂ at 1.3 Å, Pt₂ at 2.7 Å", "on_the_relaxed_bare_face": "each element's outermost atom lies at a depth of 0.0 Å for Pt and 1.0 Å for Y", "note": "The lattice lengths are the unstrained crystal's, and the bare levels the strained film's.", "bare_work_function_eV": 4.47}, "fit": "1 cell of YPt₂(110) on 1 of LaAlO₃(10-14), with [1-10] along [1-210], in 40.4 Å² and 100 atoms; the film is strained by −0.9% and −1.0% in the plane and +1.0% along its normal", "values": {"electron_barrier_eV": 2.22, "hole_barrier_eV": 3.03, "work_of_separation_J_per_m2": 2.03, "shortest_distance_across_A": 2.14, "interface_dipole_eV": -0.05}, "standard_errors": {"work_of_separation_J_per_m2": 0.06, "electron_barrier_eV": 0.28, "hole_barrier_eV": 0.28, "interface_dipole_eV": 0.1, "shortest_distance_across_A": 0.01}, "definitions": {"electron_barrier_eV": "The substrate's conduction edge less the Fermi level.", "hole_barrier_eV": "The Fermi level less the substrate's valence edge.", "work_of_separation_J_per_m2": "The energy to part the interface into two relaxed slabs, with the film still strained.", "shortest_distance_across_A": "The shortest distance between an atom of the substrate and one of the film.", "interface_dipole_eV": "How far joining raises the film's levels against the substrate's, from where a common vacuum level puts them.", "standard_errors": "Rough allowances for tied endings, a field in a slab, charge in r²SCAN's bands or a semimetal's gap on the k-mesh. They aren't statistical, and leave out the method's own error."}, "search": ["the learned potential PET-MAD, with D3's dispersion, relaxed 96 placings of 9 pairs of endings, and has a work of separation of 2.28 J/m² for this one", "LaAlO₃ ends, before relaxing and in one cell of its face, in O₂, La₂Al₂O₂ at 1.3 Å, O₄ at 2.6 Å (the cut goes through a plane of O₄, and leaves it partly filled, with O₂)", "YPt₂ ends, before relaxing and in one cell of its face, in Pt₂, Y₂Pt₂ at 1.3 Å, Pt₂ at 2.7 Å"], "other_endings": ["in the same DFT with YPt₂ ending in Pt, Y₂Pt₂ at 1.3 Å, Pt₂ at 2.7 Å (the cut goes through a plane of Pt₂, and leaves it partly filled, with Pt), which ranks 0.04 J/m² behind: electron barrier 1.66 eV, hole barrier 3.58 eV, dipole +0.15 eV and work of separation 1.90 J/m², with a bare work function of 4.11 eV for YPt₂ and Y–O nearest across (its joined cell's furthest atom, of Pt, moved 0.58 Å)", "in the same DFT with LaAlO₃ ending in O₂, La₂Al₂O₂ at 1.4 Å, O₄ at 2.7 Å (the cut goes through a plane of O₄, and leaves it partly filled, with O₂), which ranks 0.07 J/m² behind: electron barrier 2.20 eV, hole barrier 3.05 eV, dipole −0.14 eV and work of separation 2.07 J/m², with a bare ionisation energy of 7.66 eV for LaAlO₃ and Y–O nearest across (its joined cell's furthest atom, of Y, moved 0.58 Å)", "another pair of endings ties with the first, in this ranking or in the potential's alone, so its values could have come first"], "bonding": "shortest distance across 2.14 Å (Y–O, the film's atom first); contacts within 1.17 times their covalent radii and 0.7 Å of both atoms' shortest: Y–O 4.9 per nm² at 2.14 Å, Pt–Al 4.9 per nm² at 2.87 Å, Pt–La 12.4 per nm² at 3.32–3.68 Å", "structure": {"cell_A": [[5.35, 0.0, 0.0], [0.0, 7.558, 0.0], [0.0, 0.0, 44.8]], "symbols": "O O La La Al Al O O O O O O La La Al Al O O O O O O La La Al Al O O O O O O La La Al Al O O O O O O La La Al Al O O O O O O La La Al Al O O O O O O La La Al Al O O O O Y Y Pt Pt Pt Pt Y Y Pt Pt Pt Pt Y Y Pt Pt Pt Pt Y Y Pt Pt Pt Pt Y Y Pt Pt Pt Pt", "substrate_atoms": 70, "positions_from_the_learned_potential_A": [[1.68, 3.75, 6.62], [3.67, 7.53, 6.63], [2.67, 1.84, 7.57], [2.68, 5.62, 7.57], [5.14, 7.52, 7.72], [0.21, 3.74, 7.71], [0.04, 1.84, 7.6], [5.31, 5.63, 7.59], [3.91, 3.7, 8.72], [1.44, 7.48, 8.73], [4.16, 0.0, 9.22], [1.19, 3.78, 9.22], [5.34, 5.63, 10.33], [0.01, 1.85, 10.33], [2.68, 3.74, 10.31], [2.67, 7.52, 10.31], [2.75, 5.63, 10.3], [2.6, 1.85, 10.3], [1.22, 7.45, 11.52], [4.13, 3.67, 11.52], [1.47, 3.82, 11.79], [3.88, 0.04, 11.79], [2.67, 1.86, 12.98], [2.67, 5.64, 12.98], [5.35, 7.53, 12.98], [5.35, 3.75, 12.98], [0.15, 1.86, 12.98], [5.2, 5.64, 12.98], [3.94, 3.65, 14.24], [1.41, 7.43, 14.24], [4.09, 0.08, 14.39], [1.26, 3.86, 14.39], [5.35, 5.65, 15.65], [5.35, 1.87, 15.65], [2.67, 3.76, 15.65], [2.67, 7.54, 15.65], [2.83, 5.65, 15.65], [2.52, 1.87, 15.65], [1.26, 7.43, 16.91], [4.09, 3.65, 16.91], [1.41, 3.87, 17.06], [3.94, 0.09, 17.06], [2.67, 1.88, 18.32], [2.67, 5.65, 18.32], [5.35, 7.54, 18.32], [5.35, 3.76, 18.32], [0.15, 1.88, 18.32], [5.2, 5.65, 18.32], [3.9, 3.67, 19.53], [1.45, 7.48, 19.54], [4.11, 0.08, 19.77], [1.23, 3.83, 19.77], [5.34, 5.67, 21.01], [0.0, 1.89, 20.96], [2.69, 3.8, 20.99], [2.66, 7.52, 20.99], [2.77, 5.66, 20.95], [2.59, 1.88, 21.02], [1.21, 7.47, 22.14], [4.16, 3.76, 22.14], [1.5, 3.88, 22.52], [3.87, 7.54, 22.51], [2.67, 1.89, 23.58], [2.7, 5.67, 23.8], [0.06, 7.56, 23.62], [5.3, 3.77, 23.62], [0.06, 1.89, 23.46], [5.29, 5.67, 23.66], [3.82, 3.7, 24.74], [1.53, 0.03, 24.75], [1.32, 0.78, 38.17], [4.0, 2.97, 38.18], [5.34, 5.66, 37.82], [2.66, 5.64, 37.82], [3.99, 0.27, 37.2], [1.31, 3.48, 37.2], [4.0, 4.7, 35.42], [1.33, 6.6, 35.42], [2.67, 1.89, 35.51], [5.34, 1.86, 35.5], [1.32, 3.77, 34.21], [3.99, 7.53, 34.21], [1.32, 0.91, 32.84], [3.99, 2.83, 32.84], [5.33, 5.65, 32.84], [2.66, 5.65, 32.83], [4.0, 7.54, 31.48], [1.31, 3.76, 31.48], [4.0, 4.62, 30.01], [1.31, 6.68, 30.01], [2.66, 1.87, 30.17], [5.33, 1.87, 30.14], [1.35, 3.77, 28.82], [3.96, 7.53, 28.82], [1.32, 0.71, 26.77], [4.01, 3.04, 26.77], [5.33, 5.66, 27.54], [2.66, 5.65, 27.46], [4.03, 0.19, 26.13], [1.3, 3.58, 26.12]], "relaxed_positions_A": [[1.68, 3.75, 6.62], [3.67, 7.53, 6.63], [2.67, 1.84, 7.57], [2.68, 5.62, 7.57], [5.14, 7.52, 7.72], [0.21, 3.74, 7.71], [0.04, 1.84, 7.6], [5.31, 5.63, 7.59], [3.91, 3.7, 8.72], [1.44, 7.48, 8.73], [4.16, 0.0, 9.22], [1.19, 3.78, 9.22], [5.34, 5.63, 10.33], [0.01, 1.85, 10.33], [2.68, 3.74, 10.31], [2.67, 7.52, 10.31], [2.75, 5.63, 10.3], [2.6, 1.85, 10.3], [1.22, 7.45, 11.52], [4.13, 3.67, 11.52], [1.47, 3.82, 11.79], [3.88, 0.04, 11.79], [2.67, 1.86, 12.98], [2.67, 5.64, 12.98], [5.35, 7.53, 12.98], [5.35, 3.75, 12.98], [0.15, 1.86, 12.98], [5.2, 5.64, 12.98], [3.94, 3.65, 14.24], [1.41, 7.43, 14.24], [4.09, 0.08, 14.39], [1.26, 3.86, 14.39], [5.35, 5.65, 15.65], [5.35, 1.87, 15.65], [2.67, 3.76, 15.65], [2.67, 7.54, 15.65], [2.83, 5.65, 15.65], [2.52, 1.87, 15.65], [1.26, 7.43, 16.91], [4.09, 3.65, 16.91], [1.41, 3.87, 17.06], [3.94, 0.09, 17.06], [2.67, 1.88, 18.32], [2.67, 5.65, 18.32], [5.35, 7.54, 18.32], [5.35, 3.76, 18.32], [0.15, 1.88, 18.32], [5.2, 5.65, 18.32], [3.9, 3.67, 19.54], [1.45, 7.48, 19.55], [4.12, 0.08, 19.78], [1.23, 3.83, 19.79], [5.35, 5.67, 21.01], [0.0, 1.89, 20.97], [2.69, 3.79, 21.0], [2.66, 7.53, 21.0], [2.77, 5.66, 20.96], [2.59, 1.88, 21.03], [1.21, 7.47, 22.17], [4.15, 3.77, 22.16], [1.5, 3.88, 22.55], [3.87, 7.53, 22.54], [2.67, 1.89, 23.61], [2.69, 5.67, 23.81], [0.08, 7.56, 23.62], [5.28, 3.77, 23.62], [0.06, 1.89, 23.48], [5.3, 5.67, 23.69], [3.84, 3.69, 24.79], [1.51, 0.05, 24.8], [1.32, 0.78, 38.17], [4.0, 2.98, 38.18], [5.34, 5.67, 37.82], [2.67, 5.65, 37.82], [3.99, 0.28, 37.2], [1.32, 3.48, 37.19], [4.01, 4.7, 35.42], [1.33, 6.6, 35.42], [2.67, 1.89, 35.5], [5.35, 1.86, 35.5], [1.32, 3.78, 34.21], [3.99, 7.53, 34.21], [1.33, 0.92, 32.84], [4.0, 2.83, 32.84], [5.34, 5.66, 32.84], [2.66, 5.66, 32.83], [4.0, 7.55, 31.48], [1.32, 3.76, 31.48], [4.0, 4.63, 30.05], [1.32, 6.69, 30.05], [2.66, 1.88, 30.16], [5.34, 1.87, 30.14], [1.34, 3.78, 28.81], [3.98, 7.53, 28.81], [1.32, 0.7, 26.82], [4.03, 3.05, 26.82], [5.35, 5.66, 27.53], [2.67, 5.65, 27.49], [4.02, 0.16, 26.12], [1.33, 3.6, 26.12]], "largest_force_eV_per_A": 0.018}, "notes_on_the_results": {"warnings": ["LaAlO₃'s bare levels, and so the dipole, are those of its partly filled plane, and may be far from a real surface's. So may the line-up, where the crystals hardly bond."]}, "run_times": ["structure search with the learned potential PET-MAD and D3 (100 atoms): 510 s on 16 vCPUs (AMD EPYC).", "r²SCAN+rVV10 potentials and edges of a bulk crystal in our DFT code (10 atoms): 9 s on 16 vCPUs (Intel Xeon).", "HSE06 band edges of a bulk crystal in our DFT code (10 atoms): 6 s on 16 vCPUs (AMD EPYC).", "r²SCAN+rVV10 relaxation of a slab in our DFT code, 7 runs (30 to 100 atoms): 37 to 287 s each on 16 vCPUs (AMD EPYC).", "r²SCAN+rVV10 single point of a slab in our DFT code, 7 runs (30 to 100 atoms): 36 to 202 s each on 16 vCPUs (AMD EPYC)."]}